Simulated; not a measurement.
{"title": "Ordered monolayers of R–SO₃H (R = phenyl) on bare W(110)", "method": "Plane-wave PAW DFT in VASP 6.6.1, at 0 K with no vibrations. rev-vdW-DF2 relaxed the structures, and r²SCAN+rVV10, optB88-vdW and BEEF-vdW are single points on those. The three vdW-DFs use VASP's recommended PAW datasets at 500 eV, and r²SCAN+rVV10 harder ones at 600 eV. The single points have real-space projectors, a dipole correction and on a metal a finer mesh of k-points than the relaxations. Smearing is Gaussian, of 0.15 eV on a metal and otherwise 0.03, and energies are extrapolated to none. At each density, rigid molecules with extended chains were packed from random starts, the learned potential PET-MAD-S with D3 relaxed and varied the best of those, and DFT relaxed the lowest few. The free molecule is the lowest of up to four conformers, with its chain extended. Further searches started with a ring lying flat on the face, and at each density also with an upright molecule beside it. That one had to stay bound to the face.", "known_errors": "This kind of calculation missed our marks against measured monolayers, each of which was compared at its measured density, or else at the one with the lowest energy per molecule. For 33 layers the change of work function was off by 0.5 to 0.6 eV (69 to 87%, by the functional), mostly too negative, which is about as poor as guessing one value. Only 8 of those were measured from a clean face, and there rev-vdW-DF2 was off by 0.4 eV (56%). The tilts of 22 were off by 23° (109%), mostly too large. The thicknesses of 13 were off by 18%, and the densities of 18 by 19%, both mostly too small. The energies are unchecked. A second, harder search of 55 random layers found a packing over 0.1 eV lower for 3 of them, by up to 0.3 eV (16%). It moved their changes of work function, which depend strongly on the packing, by about 0.14 eV (12%) on average, and by up to 1.6 eV. Finer k-points moved 16 layers' energies by at most 0.02 eV (0.3% on average). The layer is a perfect crystal with at most three molecules in its cell, on a flat face. So small a cell can space the heads unevenly, which overstates a layer's crowding. A real layer has disordered chains, domains and pinholes, and may rebuild the face, as thiolates do on Cu, Ag and Au by binding adatoms. The search started from the stated form of the head, with acidic protons free to move, so another form may be lower. No barrier to forming the layer, or to its falling apart, was calculated. The energies leave out the entropy that a gas loses on binding, and any solvent, so they don't by themselves say which density forms. ", "face": {"name": "bare W(110)", "made": "The slab was cut from the bulk crystal, with 4 atomic layers. The lowest 2 are held at the bulk's places. It keeps the lattice constants of r²SCAN+rVV10, and was relaxed again in each layer's own cell."}, "molecule": {"formula": "C₆H₆O₃S", "smiles": "OS(=O)(=O)c1ccccc1", "R": "phenyl"}, "equation": "R–SO₃H → RSO₃* + ½ H₂", "notation": "* marks what is on the face, and a negative energy is downhill from the clean face and the gas. A tilt is from the face's normal, and the thickness runs from the clean face's highest atom to each molecule's highest, both other than H, and is averaged over the cell's molecules. The change of work function is that of the vacuum level over the face, against that under the slab.", "layers": [{"molecules_per_nm²": 4.72, "area_per_molecule_Å²": 21.2, "molecules_in_the_cell": 2, "k_points": "5×9", "energy_of_the_equation_per_molecule_eV": {"rev-vdW-DF2": -2.84, "r²SCAN+rVV10": -3.1, "optB88-vdW": -3.06, "BEEF-vdW": -2.29}, "energy_per_area_in_rev-vdW-DF2_eV_per_nm²": -13.4, "change_of_work_function_eV": {"rev-vdW-DF2": -3.23, "r²SCAN+rVV10": -3.45, "optB88-vdW": -3.18, "BEEF-vdW": -3.14}, "work_function_of_the_clean_slab_eV": {"rev-vdW-DF2": 5.07, "r²SCAN+rVV10": 5.02, "optB88-vdW": 5.05, "BEEF-vdW": 5.05}, "tilt_of_each_tail_degrees": [1, 1], "thickness_Å": 7.2, "each_molecule's_bonds_to_the_face_Å": ["O–W 2.23, O–W 2.23, O–W 2.23", "O–W 2.23, O–W 2.23, O–W 2.23"], "packings_relaxed_with_the_potential": 78, "DFT's_other_packings_above_it_eV_per_molecule": [0.0, 0.03]}, {"molecules_per_nm²": 4.04, "area_per_molecule_Å²": 24.7, "molecules_in_the_cell": 2, "k_points": "5×8", "energy_of_the_equation_per_molecule_eV": {"rev-vdW-DF2": -2.79, "r²SCAN+rVV10": -3.02, "optB88-vdW": -2.99, "BEEF-vdW": -2.37}, "energy_per_area_in_rev-vdW-DF2_eV_per_nm²": -11.3, "change_of_work_function_eV": {"rev-vdW-DF2": -3.14, "r²SCAN+rVV10": -3.38, "optB88-vdW": -3.09, "BEEF-vdW": -3.03}, "work_function_of_the_clean_slab_eV": {"rev-vdW-DF2": 5.1, "r²SCAN+rVV10": 5.02, "optB88-vdW": 5.07, "BEEF-vdW": 5.07}, "tilt_of_each_tail_degrees": [10, 3], "thickness_Å": 7.2, "each_molecule's_bonds_to_the_face_Å": ["O–W 2.21, O–W 2.27, O–W 2.27", "O–W 2.21, O–W 2.25, O–W 2.27"], "packings_relaxed_with_the_potential": 78, "DFT's_other_packings_above_it_eV_per_molecule": [0.09, 0.12]}, {"molecules_per_nm²": 3.54, "area_per_molecule_Å²": 28.3, "molecules_in_the_cell": 2, "k_points": "5×7", "energy_of_the_equation_per_molecule_eV": {"rev-vdW-DF2": -3.08, "r²SCAN+rVV10": -3.42, "optB88-vdW": -3.05, "BEEF-vdW": -2.12}, "energy_per_area_in_rev-vdW-DF2_eV_per_nm²": -10.9, "change_of_work_function_eV": {"rev-vdW-DF2": -0.83, "r²SCAN+rVV10": -0.92, "optB88-vdW": -0.76, "BEEF-vdW": -0.7}, "work_function_of_the_clean_slab_eV": {"rev-vdW-DF2": 5.08, "r²SCAN+rVV10": 5.01, "optB88-vdW": 5.06, "BEEF-vdW": 5.05}, "tilt_of_each_tail_degrees": [90, 46], "thickness_Å": 5.2, "each_molecule's_bonds_to_the_face_Å": ["O–W 2.17, C–W 2.17, O–W 2.18, C–W 2.19, C–W 2.35, C–W 2.36, C–W 2.38, C–W 2.41, C–W 2.46, C–W 2.47, C–W 2.49, C–W 2.58", "O–W 2.21, O–W 2.26"], "packings_relaxed_with_the_potential": 78, "doubts": ["Some of these results are doubtful; see the notes after them."], "notes_on_the_results": {"doubts": ["A ring has leant over, and binds the metal through its own carbons, so its values are unlike an upright layer's, which in BEEF-vdW is often the lower."]}}], "between_the_densities": {"molecules_per_nm²_with_the_lowest_energy_per_molecule": {"rev-vdW-DF2": 3.54, "r²SCAN+rVV10": 3.54, "optB88-vdW": 4.72, "BEEF-vdW": 4.04}, "one_density_is_within_0.05_eV_of_the_lowest_in_every_method": false, "energy_of_each_added_molecule_eV": {"from 3.54 to 4.04 per nm²": {"rev-vdW-DF2": -0.7, "r²SCAN+rVV10": -0.3, "optB88-vdW": -2.6, "BEEF-vdW": -4.2}, "from 4.04 to 4.72 per nm²": {"rev-vdW-DF2": -3.2, "r²SCAN+rVV10": -3.5, "optB88-vdW": -3.5, "BEEF-vdW": -1.8}}, "note": "An added molecule's energy is a small difference between two layers, which magnifies their errors several times."}, "structure_of_one_layer": {"molecules_per_nm²": 4.72, "cell_Å": [[5.476, 7.744, 0.0], [-3.65, 2.581, 0.0], [0.0, 0.0, 30.0]], "atoms_Å": ["W 0.91 1.29 1.00 held", "W 1.83 2.58 3.24 held", "W -0.91 6.45 5.49", "W -0.01 7.74 7.70", "W 0.00 3.87 1.00 held", "W 0.91 5.16 3.24 held", "W 1.83 6.45 5.48", "W 2.74 7.75 7.70", "W 2.74 3.87 1.00 held", "W 3.65 5.16 3.24 held", "W 0.91 9.03 5.48", "W -3.64 2.58 7.67", "W 1.83 6.45 1.00 held", "W 2.74 7.74 3.24 held", "W -1.82 1.29 5.49", "W -0.92 2.57 7.70", "W 4.56 6.45 1.00 held", "W 0.00 0.00 3.24 held", "W -2.74 3.87 5.48", "W -1.82 5.17 7.70", "W -1.83 1.29 1.00 held", "W -0.91 2.58 3.24 held", "W -0.00 3.87 5.48", "W 0.92 5.15 7.67", "O 2.94 7.98 9.90", "S 4.22 8.62 10.30", "O 5.39 7.80 9.90", "O 4.41 10.05 9.91", "C 4.21 8.62 12.06", "C 3.03 8.33 12.76", "C 3.06 8.34 14.15", "C 4.25 8.63 14.83", "C 5.42 8.91 14.12", "C 5.41 8.91 12.73", "H 2.11 8.12 12.20", "H 2.14 8.13 14.71", "H 4.26 8.63 15.93", "H 6.35 9.13 14.65", "H 6.31 9.12 12.15", "O 0.82 5.22 9.89", "S -0.33 6.06 10.30", "O -0.16 7.48 9.91", "O -1.62 5.40 9.91", "C -0.34 6.06 12.06", "C -0.46 7.26 12.76", "C -0.46 7.23 14.16", "C -0.34 6.01 14.83", "C -0.23 4.81 14.11", "C -0.23 4.83 12.72", "H -0.56 8.20 12.21", "H -0.56 8.16 14.72", "H -0.34 5.99 15.92", "H -0.12 3.86 14.63", "H -0.13 3.91 12.14"]}, "run_times": ["rev-vdW-DF2 relaxation of a molecule in VASP, with the learned potential PET-MAD-S choosing the steps (16 atoms): 421 s on 32 vCPUs (Intel Xeon).", "single points of a molecule in VASP, in rev-vdW-DF2, optB88-vdW, BEEF-vdW (16 atoms): 269 s on 32 vCPUs (AMD EPYC).", "single points of a molecule in VASP, in r²SCAN+rVV10 (16 atoms): 225 s on 32 vCPUs (AMD EPYC).", "rev-vdW-DF2 relaxation of a molecule in VASP, with the learned potential PET-MAD-S choosing the steps (2 atoms): 160 s on 8 vCPUs (AMD EPYC).", "single points of a molecule in VASP, in rev-vdW-DF2, optB88-vdW, BEEF-vdW (2 atoms): 206 s on 8 vCPUs (AMD EPYC).", "single points of a molecule in VASP, in r²SCAN+rVV10 (2 atoms): 183 s on 8 vCPUs (AMD EPYC).", "search over packings with the learned potential PET-MAD-S and D3, 5 runs (54 to 62 atoms): 153 to 589 s each on 32 vCPUs (AMD EPYC, Intel Xeon).", "rev-vdW-DF2 relaxation in VASP, with the learned potential PET-MAD-S choosing the steps, 7 runs (54 to 62 atoms): 954 to 2,356 s each on 32 vCPUs (AMD EPYC).", "rev-vdW-DF2 relaxation in VASP, with the learned potential PET-MAD-S choosing the steps, 16 runs (16 to 32 atoms): 873 to 2,347 s each on 16 vCPUs (AMD EPYC, Intel Xeon).", "single points in VASP, in rev-vdW-DF2, optB88-vdW, BEEF-vdW, 7 runs (54 to 62 atoms): 2,090 to 3,272 s each on 32 vCPUs (AMD EPYC).", "single points in VASP, in rev-vdW-DF2, optB88-vdW, BEEF-vdW, 7 runs (24 to 32 atoms): 2,437 to 3,481 s each on 16 vCPUs (AMD EPYC, Intel Xeon).", "single points in VASP, in r²SCAN+rVV10, 6 runs (24 to 62 atoms): 4,796 to 5,912 s each on 32 vCPUs (AMD EPYC, Intel Xeon).", "single points in VASP, in rev-vdW-DF2, with spin, 3 runs (54 to 62 atoms): 1,010 to 1,155 s each on 32 vCPUs (AMD EPYC).", "search over packings with the learned potential PET-MAD-S and D3, 2 runs (31 atoms): 135 to 197 s each on 16 vCPUs (AMD EPYC, Intel Xeon)."]}